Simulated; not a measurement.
{"material": "P3₁21 Te(10-10) on P-3m1 HfS₂(0001)", "family": "junctions of semiconductors and insulators", "design": {"substrate": "HfS2", "film": "Te", "fit": 1}, "method": "One abrupt interface between two stoichiometric slabs in vacuum, at 0 K, with the film strained to the substrate. Indices are on the axes of each space group's standard setting. Each crystal was relaxed beforehand in r²SCAN+rVV10 in VASP. The learned potential PET-MAD ranked its faces and endings, and with D3 chose the arrangement, and but for magnetic metals and some other magnets set the film's thinning and inner displacements and each slab's far face, which DFT holds as they are. r²SCAN+rVV10 in our DFT code (PAW, 480 eV, dipole correction) relaxed up to 6 Å on each side of the interface, and the same atoms of each slab alone, for up to three pairs of endings. The values are those of the pair with the highest work of separation less the cost of its two cuts, which is the potential's less what the bare slabs gain in DFT. Band edges are those of the unstrained bulk crystals in HSE06, plus any spin–orbit shift from r²SCAN in VASP, lined up by the atoms' potentials in each slab's middle, and followed to the interface along any field there.", "check_against_measurements": {"summary": "The valence offsets were compared with published measurements on 103 pairs, whatever face was measured, and the conduction offsets on 40, many of them derived from measured gaps. They were 0.91 and 0.93 eV off (root mean square). Half of the valence offsets were within 0.38 eV, but 19 missed by over 1 eV, and the worst by 3.9 eV. Sorted afterwards, those with a face that is said to be made neutral by a partly filled plane, or with a warning of a field, did no better than predicting no change, and those with a gap of over 6 eV were about 1.2 eV off. The work and the dipole are unchecked. About a fifth of the library was added after this comparison: most of its magnets, ordered alloys and semimetals, every crystal of over 24 atoms, and those with Pr, Nd or a noble gas.", "properties": {"valence offset": {"bar": "missed, with a mean error in a change of 0.92 eV, against a bar of 0.35 and 1.76 for predicting no change", "least_change_taken_as_resolved": "0.95 eV"}, "conduction offset": {"bar": "missed, with a mean error in a change of 0.70 eV, against a bar of 0.35 and 1.42 for predicting no change", "least_change_taken_as_resolved": "0.95 eV"}}}, "warnings": ["Nothing tests how far the two crystals would react in time, or whether this interface could be grown. Other faces, endings or oxygen contents can give very different values."], "caution": "Some of these results are doubtful; see the notes after them.", "substrate": {"formula": "HfS2", "space_group": "P-3m1", "lattice_lengths_A": [3.63, 3.63, 5.885], "face": "(0001)", "cells_in_the_ending": 1, "outer_planes_before_relaxing": "S, Hf at 1.4 Å, S at 2.9 Å", "on_the_relaxed_bare_face": "each element's outermost atom lies at a depth of 0.0 Å for S and 1.4 Å for Hf", "hse06_gap_eV": 1.85, "r2scan_rvv10_gap_without_spin_orbit_coupling_eV": 1.33, "spin_orbit_coupling_included": true, "bare_ionisation_energy_eV": 6.81, "bare_electron_affinity_eV": 4.96}, "film": {"formula": "Te", "space_group": "P3_121", "lattice_lengths_A": [4.467, 4.467, 5.95], "face": "(10-10)", "cells_in_the_ending": 1, "outer_planes_before_relaxing": "Te, Te at 1.0 Å, Te at 2.1 Å", "note": "The lattice lengths are the unstrained crystal's, and the bare levels the strained film's.", "hse06_gap_eV": 0.41, "r2scan_rvv10_gap_without_spin_orbit_coupling_eV": 0.34, "spin_orbit_coupling_included": true, "bare_ionisation_energy_eV": 4.74, "bare_electron_affinity_eV": 4.33}, "fit": "5 cells of Te(10-10) on 12 of HfS₂(0001), with [2-42-3] along [11-20], in 136.9 Å² and 234 atoms; the film is strained by +4.4% and −1.3% in the plane and −2.7% along its normal", "values": {"valence_offset_eV": 1.79, "conduction_offset_eV": 0.36, "work_of_separation_J_per_m2": 0.23, "shortest_distance_across_A": 3.34, "interface_dipole_eV": -0.28, "alignment": "staggered (type II), with the lower conduction edge in HfS₂ and the higher valence edge in Te"}, "standard_errors": {"valence_offset_eV": 0.2, "conduction_offset_eV": 0.2, "interface_dipole_eV": 0.2}, "definitions": {"valence_offset_eV": "The film's valence edge less the substrate's.", "conduction_offset_eV": "The film's conduction edge less the substrate's.", "work_of_separation_J_per_m2": "The energy to part the interface into two relaxed slabs, with the film still strained.", "shortest_distance_across_A": "The shortest distance between an atom of the substrate and one of the film.", "interface_dipole_eV": "How far joining raises the film's levels against the substrate's, from where a common vacuum level puts them.", "standard_errors": "Rough allowances for tied endings, a field in a slab, charge in r²SCAN's bands or a semimetal's gap on the k-mesh. They aren't statistical, and leave out the method's own error."}, "search": ["the learned potential PET-MAD, with D3's dispersion, relaxed 32 placings, and has a work of separation of 0.28 J/m² for this one", "HfS₂ ends, before relaxing and in one cell of its face, in S, Hf at 1.4 Å, S at 2.9 Å", "Te ends, before relaxing and in one cell of its face, in Te, Te at 1.0 Å, Te at 2.1 Å", "Te is chiral, and the search may have laid it in either hand"], "other_endings": [], "bonding": "shortest distance across 3.34 Å (Te–S, the film's atom first); contacts within 1.17 times their covalent radii and 0.7 Å of both atoms' shortest: none", "structure": {"cell_A": [[-10.889, 0.0, 0.0], [3.63, -12.574, 0.0], [0.0, 0.0, 57.6]], "symbols": "S Hf S S Hf S S Hf S S Hf S S Hf S S Hf S S Hf S S Hf S S Hf S S Hf S S Hf S S Hf S S Hf S S Hf S S Hf S S Hf S S Hf S S Hf S S Hf S S Hf S S Hf S S Hf S S Hf S S Hf S S Hf S S Hf S S Hf S S Hf S S Hf S S Hf S S Hf S S Hf S S Hf S S Hf S S Hf S S Hf S S Hf S S Hf S S Hf S S Hf S S Hf S S Hf S S Hf S S Hf S S Hf S S Hf S S Hf S S Hf S Te Te Te Te Te Te Te Te Te Te Te Te Te Te Te Te Te Te Te Te Te Te Te Te Te Te Te Te Te Te Te Te Te Te Te Te Te Te Te Te Te Te Te Te Te Te Te Te Te Te Te Te Te Te Te Te Te Te Te Te Te Te Te Te Te Te Te Te Te Te Te Te Te Te Te Te Te Te Te Te Te Te Te Te Te Te Te Te Te Te", "substrate_atoms": 144, "positions_from_the_learned_potential_A": [[-3.63, -8.39, 6.58], [-5.45, -9.44, 8.02], [-5.45, -7.34, 9.45], [-3.63, -8.38, 12.46], [-5.44, -9.43, 13.9], [-5.44, -7.33, 15.33], [-3.63, -8.38, 18.35], [-5.44, -9.43, 19.78], [-5.44, -7.33, 21.22], [-3.61, -8.37, 24.21], [-5.44, -9.42, 25.61], [-5.46, -7.32, 27.03], [-5.45, -5.25, 6.58], [-7.27, -6.3, 8.02], [-7.26, -4.2, 9.45], [-5.44, -5.24, 12.46], [-7.26, -6.29, 13.9], [-7.26, -4.19, 15.33], [-5.44, -5.24, 18.35], [-7.26, -6.29, 19.78], [-7.26, -4.19, 21.22], [-5.45, -5.22, 24.2], [-7.27, -6.27, 25.62], [-7.26, -4.18, 27.08], [-7.26, -2.1, 6.58], [-9.08, -3.16, 8.02], [-9.08, -1.06, 9.45], [-7.26, -2.1, 12.46], [-9.07, -3.14, 13.9], [-9.07, -1.05, 15.33], [-7.26, -2.1, 18.35], [-9.07, -3.14, 19.78], [-9.07, -1.05, 21.22], [-7.26, -2.08, 24.2], [-9.07, -3.13, 25.62], [-9.08, -1.03, 27.07], [-0.0, -8.39, 6.58], [-1.82, -9.44, 8.02], [-1.82, -7.34, 9.45], [0.0, -8.38, 12.46], [-1.81, -9.43, 13.9], [-1.81, -7.33, 15.33], [0.0, -8.38, 18.35], [-1.81, -9.43, 19.78], [-1.81, -7.33, 21.22], [-0.01, -8.37, 24.23], [-1.82, -9.42, 25.67], [-1.83, -7.31, 27.11], [-1.82, -5.25, 6.58], [-3.64, -6.3, 8.02], [-3.63, -4.2, 9.45], [-1.81, -5.24, 12.46], [-3.63, -6.29, 13.9], [-3.63, -4.19, 15.33], [-1.81, -5.24, 18.35], [-3.63, -6.29, 19.78], [-3.63, -4.19, 21.22], [-1.8, -5.22, 24.22], [-3.63, -6.27, 25.62], [-3.63, -4.19, 27.09], [-3.63, -2.1, 6.58], [-5.45, -3.16, 8.02], [-5.45, -1.06, 9.45], [-3.63, -2.1, 12.46], [-5.44, -3.14, 13.9], [-5.44, -1.05, 15.33], [-3.63, -2.1, 18.35], [-5.44, -3.14, 19.78], [-5.44, -1.05, 21.22], [-3.63, -2.09, 24.22], [-5.45, -3.14, 25.64], [-5.46, -1.04, 27.07], [-1.82, -11.53, 6.58], [-7.27, -0.01, 8.02], [-3.63, -10.49, 9.45], [-1.81, -11.53, 12.46], [-7.26, -0.0, 13.9], [-3.63, -10.48, 15.33], [-1.81, -11.53, 18.35], [-7.26, -0.0, 19.78], [-3.63, -10.48, 21.22], [-1.81, -11.51, 24.22], [-3.63, -12.56, 25.63], [-3.65, -10.46, 27.09], [-7.26, -8.39, 6.58], [1.81, -9.44, 8.02], [1.81, -7.34, 9.45], [-7.26, -8.38, 12.46], [1.81, -9.43, 13.9], [1.81, -7.33, 15.33], [-7.26, -8.38, 18.35], [1.81, -9.43, 19.78], [1.81, -7.33, 21.22], [-7.27, -8.37, 24.2], [1.81, -9.42, 25.64], [1.82, -7.33, 27.1], [-9.08, -5.25, 6.58], [-0.01, -6.3, 8.02], [-0.0, -4.2, 9.45], [-9.07, -5.24, 12.46], [0.0, -6.29, 13.9], [0.0, -4.19, 15.33], [-9.07, -5.24, 18.35], [0.0, -6.29, 19.78], [0.0, -4.19, 21.22], [-9.09, -5.23, 24.21], [-0.0, -6.28, 25.66], [0.02, -4.17, 27.08], [-0.0, -2.1, 6.58], [-1.82, -3.16, 8.02], [-1.82, -1.06, 9.45], [0.0, -2.1, 12.46], [-1.81, -3.14, 13.9], [-1.81, -1.05, 15.33], [0.0, -2.1, 18.35], [-1.81, -3.14, 19.78], [-1.81, -1.05, 21.22], [-0.01, -2.08, 24.21], [-1.82, -3.13, 25.65], [-1.82, -1.03, 27.11], [1.81, -11.53, 6.58], [-3.64, -0.01, 8.02], [-0.0, -10.49, 9.45], [1.81, -11.53, 12.46], [-3.63, -0.0, 13.9], [0.0, -10.48, 15.33], [1.81, -11.53, 18.35], [-3.63, -0.0, 19.78], [0.0, -10.48, 21.22], [1.81, -11.52, 24.22], [-0.0, -12.57, 25.65], [0.01, -10.47, 27.1], [-5.45, -11.53, 6.58], [-0.01, -0.01, 8.02], [-7.26, -10.49, 9.45], [-5.44, -11.53, 12.46], [0.0, 0.0, 13.9], [-7.26, -10.48, 15.33], [-5.44, -11.53, 18.35], [0.0, 0.0, 19.78], [-7.26, -10.48, 21.22], [-5.45, -11.53, 24.2], [3.62, -12.57, 25.64], [-7.24, -10.46, 27.06], [2.06, -12.55, 51.02], [-1.75, -2.61, 50.16], [0.84, -3.32, 49.09], [-3.4, -1.27, 47.22], [0.02, -1.43, 46.24], [-1.0, -4.64, 45.26], [-1.59, -0.02, 43.49], [-1.8, -2.69, 42.48], [0.81, -3.39, 41.5], [-3.4, -1.28, 39.72], [0.02, -1.43, 38.72], [-1.0, -4.64, 37.74], [-1.59, -0.02, 35.96], [-1.8, -2.69, 34.96], [0.8, -3.4, 33.98], [-3.46, -1.36, 32.16], [-0.04, -1.55, 31.02], [-1.19, -4.8, 30.19], [-8.83, -5.0, 51.02], [1.88, -7.64, 50.16], [-6.42, -8.35, 49.09], [0.23, -6.3, 47.22], [-7.24, -6.46, 46.24], [2.63, -9.67, 45.26], [-8.84, -5.05, 43.49], [1.83, -7.72, 42.48], [-6.45, -8.42, 41.5], [0.23, -6.31, 39.72], [-7.24, -6.46, 38.72], [2.63, -9.67, 37.74], [-8.84, -5.05, 35.96], [1.83, -7.72, 34.96], [-6.47, -8.44, 33.98], [0.15, -6.37, 32.12], [-7.31, -6.58, 31.04], [2.41, -9.84, 30.15], [-5.2, -10.03, 51.02], [-9.01, -0.1, 50.16], [-6.42, -0.81, 49.09], [-7.03, -11.33, 47.22], [-3.61, -11.49, 46.24], [-8.26, -2.13, 45.26], [-5.21, -10.08, 43.49], [-9.06, -0.17, 42.48], [-6.45, -0.87, 41.5], [-7.03, -11.34, 39.72], [-3.61, -11.49, 38.72], [-8.26, -2.13, 37.74], [-5.21, -10.08, 35.96], [-9.06, -0.17, 34.96], [-6.47, -0.89, 33.97], [-7.12, -11.42, 32.06], [-3.66, -11.58, 31.1], [-8.4, -2.32, 30.13], [-5.2, -2.49, 51.02], [-5.38, -5.13, 50.16], [-2.79, -5.84, 49.09], [-7.03, -3.78, 47.22], [-3.61, -3.94, 46.24], [-4.63, -7.16, 45.26], [-5.21, -2.54, 43.49], [-5.43, -5.2, 42.48], [-2.82, -5.9, 41.5], [-7.03, -3.8, 39.72], [-3.61, -3.94, 38.72], [-4.63, -7.16, 37.74], [-5.21, -2.54, 35.96], [-5.43, -5.2, 34.96], [-2.84, -5.93, 33.98], [-7.13, -3.9, 32.1], [-3.72, -4.05, 31.13], [-4.74, -7.35, 30.23], [-1.57, -7.52, 51.02], [-1.75, -10.16, 50.16], [0.84, -10.87, 49.09], [-3.4, -8.81, 47.22], [0.02, -8.97, 46.24], [-1.0, -12.19, 45.26], [-1.59, -7.57, 43.49], [-1.8, -10.23, 42.48], [0.81, -10.93, 41.5], [-3.4, -8.82, 39.72], [0.02, -8.97, 38.72], [-1.0, -12.19, 37.74], [-1.59, -7.57, 35.96], [-1.8, -10.23, 34.96], [0.8, -10.94, 33.98], [-3.47, -8.92, 32.21], [-0.1, -9.07, 31.11], [-1.08, -12.25, 30.26]], "relaxed_positions_A": [[-3.63, -8.39, 6.58], [-5.45, -9.44, 8.02], [-5.45, -7.34, 9.45], [-3.63, -8.38, 12.46], [-5.44, -9.43, 13.9], [-5.44, -7.33, 15.33], [-3.63, -8.38, 18.35], [-5.44, -9.43, 19.78], [-5.44, -7.33, 21.22], [-3.61, -8.38, 24.2], [-5.44, -9.42, 25.61], [-5.46, -7.33, 27.03], [-5.45, -5.25, 6.58], [-7.27, -6.3, 8.02], [-7.26, -4.2, 9.45], [-5.44, -5.24, 12.46], [-7.26, -6.29, 13.9], [-7.26, -4.19, 15.33], [-5.44, -5.24, 18.35], [-7.26, -6.29, 19.78], [-7.26, -4.19, 21.22], [-5.44, -5.22, 24.19], [-7.26, -6.28, 25.62], [-7.26, -4.19, 27.08], [-7.26, -2.1, 6.58], [-9.08, -3.16, 8.02], [-9.08, -1.06, 9.45], [-7.26, -2.1, 12.46], [-9.07, -3.14, 13.9], [-9.07, -1.05, 15.33], [-7.26, -2.1, 18.35], [-9.07, -3.14, 19.78], [-9.07, -1.05, 21.22], [-7.26, -2.09, 24.2], [-9.07, -3.13, 25.62], [-9.08, -1.03, 27.07], [-0.0, -8.39, 6.58], [-1.82, -9.44, 8.02], [-1.82, -7.34, 9.45], [0.0, -8.38, 12.46], [-1.81, -9.43, 13.9], [-1.81, -7.33, 15.33], [0.0, -8.38, 18.35], [-1.81, -9.43, 19.78], [-1.81, -7.33, 21.22], [-0.01, -8.37, 24.22], [-1.82, -9.42, 25.67], [-1.83, -7.32, 27.1], [-1.82, -5.25, 6.58], [-3.64, -6.3, 8.02], [-3.63, -4.2, 9.45], [-1.81, -5.24, 12.46], [-3.63, -6.29, 13.9], [-3.63, -4.19, 15.33], [-1.81, -5.24, 18.35], [-3.63, -6.29, 19.78], [-3.63, -4.19, 21.22], [-1.81, -5.23, 24.21], [-3.63, -6.27, 25.63], [-3.63, -4.19, 27.09], [-3.63, -2.1, 6.58], [-5.45, -3.16, 8.02], [-5.45, -1.06, 9.45], [-3.63, -2.1, 12.46], [-5.44, -3.14, 13.9], [-5.44, -1.05, 15.33], [-3.63, -2.1, 18.35], [-5.44, -3.14, 19.78], [-5.44, -1.05, 21.22], [-3.63, -2.09, 24.21], [-5.45, -3.14, 25.64], [-5.46, -1.05, 27.07], [-1.82, -11.53, 6.58], [-7.27, -0.01, 8.02], [-3.63, -10.49, 9.45], [-1.81, -11.53, 12.46], [-7.26, 0.0, 13.9], [-3.63, -10.48, 15.33], [-1.81, -11.53, 18.35], [-7.26, 0.0, 19.78], [-3.63, -10.48, 21.22], [-1.81, -11.51, 24.21], [-3.63, -12.56, 25.63], [-3.64, -10.47, 27.09], [-7.26, -8.39, 6.58], [1.81, -9.44, 8.02], [1.81, -7.34, 9.45], [-7.26, -8.38, 12.46], [1.81, -9.43, 13.9], [1.81, -7.33, 15.33], [-7.26, -8.38, 18.35], [1.81, -9.43, 19.78], [1.81, -7.33, 21.22], [-7.27, -8.37, 24.19], [1.81, -9.42, 25.63], [1.82, -7.33, 27.09], [-9.08, -5.25, 6.58], [-0.01, -6.3, 8.02], [-0.0, -4.2, 9.45], [-9.07, -5.24, 12.46], [0.0, -6.29, 13.9], [0.0, -4.19, 15.33], [-9.07, -5.24, 18.35], [0.0, -6.29, 19.78], [0.0, -4.19, 21.22], [-9.09, -5.24, 24.2], [-0.0, -6.28, 25.66], [0.02, -4.17, 27.07], [-0.0, -2.1, 6.58], [-1.82, -3.16, 8.02], [-1.82, -1.06, 9.45], [0.0, -2.1, 12.46], [-1.81, -3.14, 13.9], [-1.81, -1.05, 15.33], [0.0, -2.1, 18.35], [-1.81, -3.14, 19.78], [-1.81, -1.05, 21.22], [-0.01, -2.08, 24.2], [-1.82, -3.13, 25.65], [-1.81, -1.03, 27.1], [1.81, -11.53, 6.58], [-3.64, -0.01, 8.02], [-0.0, -10.49, 9.45], [1.81, -11.53, 12.46], [-3.63, 0.0, 13.9], [0.0, -10.48, 15.33], [1.81, -11.53, 18.35], [-3.63, 0.0, 19.78], [0.0, -10.48, 21.22], [1.8, -11.52, 24.21], [-0.0, -12.57, 25.65], [0.01, -10.47, 27.1], [-5.45, -11.53, 6.58], [-0.01, -0.01, 8.02], [-7.26, -10.49, 9.45], [-5.44, -11.53, 12.46], [0.0, 0.0, 13.9], [-7.26, -10.48, 15.33], [-5.44, -11.53, 18.35], [0.0, 0.0, 19.78], [-7.26, -10.48, 21.22], [-5.44, -11.52, 24.19], [3.63, -12.56, 25.63], [-7.24, -10.47, 27.05], [2.03, -12.58, 51.0], [-1.77, -2.65, 50.14], [0.81, -3.36, 49.07], [-3.42, -1.31, 47.21], [-0.01, -1.47, 46.23], [-1.03, -4.68, 45.25], [-1.61, -0.06, 43.47], [-1.83, -2.72, 42.46], [0.79, -3.43, 41.48], [-3.43, -1.32, 39.71], [-0.01, -1.47, 38.7], [-1.03, -4.68, 37.72], [-1.61, -0.06, 35.94], [-1.83, -2.72, 34.94], [0.78, -3.42, 33.97], [-3.47, -1.34, 32.2], [-0.04, -1.54, 31.08], [-1.19, -4.78, 30.24], [-8.85, -5.04, 51.0], [1.86, -7.68, 50.14], [-6.45, -8.39, 49.07], [0.2, -6.34, 47.21], [-7.27, -6.5, 46.23], [2.6, -9.71, 45.25], [-8.87, -5.09, 43.47], [1.8, -7.75, 42.46], [-6.47, -8.46, 41.48], [0.2, -6.35, 39.71], [-7.27, -6.5, 38.7], [2.6, -9.71, 37.72], [-8.87, -5.09, 35.94], [1.8, -7.75, 34.94], [-6.49, -8.46, 33.97], [0.14, -6.36, 32.15], [-7.3, -6.58, 31.1], [2.44, -9.82, 30.22], [-5.22, -10.07, 51.0], [-9.03, -0.14, 50.14], [-6.45, -0.85, 49.07], [-7.05, -11.37, 47.21], [-3.64, -11.53, 46.23], [-8.29, -2.17, 45.25], [-5.24, -10.12, 43.47], [-9.08, -0.21, 42.46], [-6.47, -0.91, 41.48], [-7.06, -11.38, 39.71], [-3.64, -11.53, 38.7], [-8.29, -2.17, 37.72], [-5.24, -10.12, 35.94], [-9.08, -0.21, 34.94], [-6.49, -0.91, 33.96], [-7.12, -11.42, 32.11], [-3.67, -11.59, 31.15], [-8.38, -2.31, 30.19], [-5.22, -2.52, 51.0], [-5.4, -5.17, 50.14], [-2.82, -5.87, 49.07], [-7.05, -3.82, 47.21], [-3.64, -3.98, 46.23], [-4.66, -7.2, 45.25], [-5.24, -2.58, 43.47], [-5.46, -5.24, 42.46], [-2.84, -5.94, 41.48], [-7.06, -3.83, 39.71], [-3.64, -3.98, 38.7], [-4.66, -7.2, 37.72], [-5.24, -2.58, 35.94], [-5.46, -5.24, 34.94], [-2.85, -5.94, 33.97], [-7.12, -3.88, 32.15], [-3.73, -4.03, 31.17], [-4.72, -7.32, 30.29], [-1.6, -7.55, 51.0], [-1.77, -10.2, 50.14], [0.81, -10.9, 49.07], [-3.42, -8.85, 47.21], [-0.01, -9.01, 46.23], [-1.03, -12.23, 45.25], [-1.61, -7.61, 43.47], [-1.83, -10.27, 42.46], [0.79, -10.97, 41.48], [-3.43, -8.86, 39.71], [-0.01, -9.01, 38.7], [-1.03, -12.23, 37.72], [-1.61, -7.61, 35.94], [-1.83, -10.27, 34.94], [0.78, -10.96, 33.97], [-3.47, -8.91, 32.24], [-0.1, -9.07, 31.16], [-1.09, -12.26, 30.3]], "largest_force_eV_per_A": 0.035}, "notes_on_the_results": {"warnings": ["In r²SCAN's narrower gaps the two crystals' bands overlap, so charge that passes between them may make the offsets too small."]}, "run_times": ["structure search with the learned potential PET-MAD and D3 (234 atoms): 178 s on 16 vCPUs (Intel Xeon).", "r²SCAN+rVV10 potentials and edges of a bulk crystal in our DFT code, 2 runs (3 atoms): 4 to 5 s each on 16 vCPUs (AMD EPYC).", "HSE06 band edges of a bulk crystal in our DFT code, 2 runs (3 atoms): 7 to 8 s each on 16 vCPUs (AMD EPYC).", "r²SCAN+rVV10 relaxation of a slab in our DFT code, 3 runs (90 to 234 atoms): 131 to 934 s each on 16 vCPUs (AMD EPYC, Intel Xeon).", "r²SCAN+rVV10 single point of a slab in our DFT code, 3 runs (90 to 234 atoms): 71 to 514 s each on 16 vCPUs (Intel Xeon)."]}